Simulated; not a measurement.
{"series": "Diffusion of Ni in place of Si, with one Si vacancy, along grain boundaries of TiSi2 (C54)", "what_changes": "the boundary", "about": "These values are gathered from the members' own records, and the series may have further members that aren't given here. A pair of members is compared in the methods that have both. The methods disagree on it if two put it in opposite orders, each by more than any stated margin, and it's otherwise too close to tell if one is within that margin. Signs are counted likewise. A percentage is null where the mean size is within the margin. Agreement between methods doesn't show that they're right.", "quantities": [{"quantity": "migration barrier in the easiest direction, in eV", "methods_and_checks": ["r²SCAN forms and saddles in the DFT code, from a learned potential's search, with the other methods as single points on those structures, scaled to their own lattices. They're at 0 K, with one defect in a small periodic cell. Each migration barrier counts from the lowest state in its own cell, so a boundary that binds the mover can have a higher one than the crystal and still carry more. A migration barrier leaves out the cost of forming the defect. Antisites weren't sought beside a guest, while one of the host's own defects stands for any small group that was found with that atom less or more. Too few measurements could be compared to pass or fail our migration barriers in conducting compounds. The mean error of r²SCAN was 1.56 eV for 3 loosely measured activation energies of guests in films of TiN (205% of their size, with all of ours too high). Such measurements disagree widely, and a film may have open gaps between its grains."], "members": [{"member": "(011) twin boundary", "r²SCAN": 1.02, "PBEsol": 0.93, "RPBE": 0.88}, {"member": "(131) twin boundary", "r²SCAN": 1.5, "PBEsol": 1.69, "RPBE": 1.49}, {"member": "(113) twin boundary", "note": "For Ni in place of Si, with one Si vacancy, at the boundary: in its lowest form the two sides have sheared by 0.4 Å, which one defect couldn't do to a wide boundary, so its energy depends on the cell's coverage.", "r²SCAN": 1.79, "PBEsol": 1.86, "RPBE": 1.66}], "agreement": {"margin": 0.05, "all methods": {"on_each_member's_sign": {"agree": 3, "disagree": 0}, "on_each_pair's_order": {"agree": 3, "disagree": 0}}, "PBEsol against r²SCAN": {"on_each_member's_sign": {"agree": 3, "disagree": 0}, "on_each_pair's_order": {"agree": 3, "disagree": 0}, "mean_difference": 0.0567, "mean_absolute_difference_as_percent_of_the_mean_size": 8.1, "mean_absolute_difference_in_changes_between_members_as_percent_of_their_mean_size": 36.4}, "RPBE against r²SCAN": {"on_each_member's_sign": {"agree": 3, "disagree": 0}, "on_each_pair's_order": {"agree": 3, "disagree": 0}, "mean_difference": -0.0933, "mean_absolute_difference_as_percent_of_the_mean_size": 6.5, "mean_absolute_difference_in_changes_between_members_as_percent_of_their_mean_size": 16.9}}}, {"quantity": "segregation energy of the lowest state, in eV (negative where it's bound)", "methods_and_checks": ["r²SCAN forms and saddles in the DFT code, from a learned potential's search, with the other methods as single points on those structures, scaled to their own lattices. They're at 0 K, with one defect in a small periodic cell. Each migration barrier counts from the lowest state in its own cell, so a boundary that binds the mover can have a higher one than the crystal and still carry more. A migration barrier leaves out the cost of forming the defect. Antisites weren't sought beside a guest, while one of the host's own defects stands for any small group that was found with that atom less or more. Too few measurements could be compared to pass or fail our migration barriers in conducting compounds. The mean error of r²SCAN was 1.56 eV for 3 loosely measured activation energies of guests in films of TiN (205% of their size, with all of ours too high). Such measurements disagree widely, and a film may have open gaps between its grains. "], "members": [{"member": "(011) twin boundary", "r²SCAN": -0.75, "PBEsol": -0.79, "RPBE": -0.69}, {"member": "(131) twin boundary", "r²SCAN": -2.05, "PBEsol": -2.02, "RPBE": -1.81}, {"member": "(113) twin boundary", "note": "For Ni in place of Si, with one Si vacancy, at the boundary: in its lowest form the two sides have sheared by 0.4 Å, which one defect couldn't do to a wide boundary, so its energy depends on the cell's coverage.", "r²SCAN": -3.65, "PBEsol": -3.81, "RPBE": -3.34}], "agreement": {"margin": 0.05, "all methods": {"on_each_member's_sign": {"agree": 3, "disagree": 0}, "on_each_pair's_order": {"agree": 3, "disagree": 0}}, "PBEsol against r²SCAN": {"on_each_member's_sign": {"agree": 3, "disagree": 0}, "on_each_pair's_order": {"agree": 3, "disagree": 0}, "mean_difference": -0.0567, "mean_absolute_difference_as_percent_of_the_mean_size": 3.6, "mean_absolute_difference_in_changes_between_members_as_percent_of_their_mean_size": 6.6}, "RPBE against r²SCAN": {"on_each_member's_sign": {"agree": 3, "disagree": 0}, "on_each_pair's_order": {"agree": 3, "disagree": 0}, "mean_difference": 0.203, "mean_absolute_difference_as_percent_of_the_mean_size": 9.5, "mean_absolute_difference_in_changes_between_members_as_percent_of_their_mean_size": 8.6}}}, {"quantity": "migration barrier in the easiest direction less the perfect crystal's, in eV", "methods_and_checks": ["r²SCAN forms and saddles in the DFT code, from a learned potential's search, with the other methods as single points on those structures, scaled to their own lattices. They're at 0 K, with one defect in a small periodic cell. Each migration barrier counts from the lowest state in its own cell, so a boundary that binds the mover can have a higher one than the crystal and still carry more. A migration barrier leaves out the cost of forming the defect. Antisites weren't sought beside a guest, while one of the host's own defects stands for any small group that was found with that atom less or more. Too few measurements could be compared to pass or fail our migration barriers in conducting compounds. The mean error of r²SCAN was 1.56 eV for 3 loosely measured activation energies of guests in films of TiN (205% of their size, with all of ours too high). Such measurements disagree widely, and a film may have open gaps between its grains."], "members": [{"member": "(011) twin boundary", "r²SCAN": 0.17, "PBEsol": 0.13, "RPBE": 0.1}, {"member": "(131) twin boundary", "r²SCAN": 0.65, "PBEsol": 0.89, "RPBE": 0.71}, {"member": "(113) twin boundary", "note": "For Ni in place of Si, with one Si vacancy, at the boundary: in its lowest form the two sides have sheared by 0.4 Å, which one defect couldn't do to a wide boundary, so its energy depends on the cell's coverage.", "r²SCAN": 0.94, "PBEsol": 1.06, "RPBE": 0.88}], "agreement": {"margin": 0.05, "all methods": {"on_each_member's_sign": {"agree": 3, "disagree": 0}, "on_each_pair's_order": {"agree": 3, "disagree": 0}}, "PBEsol against r²SCAN": {"on_each_member's_sign": {"agree": 3, "disagree": 0}, "on_each_pair's_order": {"agree": 3, "disagree": 0}, "mean_difference": 0.107, "mean_absolute_difference_as_percent_of_the_mean_size": 22.7, "mean_absolute_difference_in_changes_between_members_as_percent_of_their_mean_size": 36.4}, "RPBE against r²SCAN": {"on_each_member's_sign": {"agree": 3, "disagree": 0}, "on_each_pair's_order": {"agree": 3, "disagree": 0}, "mean_difference": -0.0233, "mean_absolute_difference_as_percent_of_the_mean_size": 10.8, "mean_absolute_difference_in_changes_between_members_as_percent_of_their_mean_size": 16.9}}}, {"quantity": "activation energy of that mover's dilute flux in the easiest direction less the perfect crystal's, in eV (with the segregation energy counted)", "methods_and_checks": ["r²SCAN forms and saddles in the DFT code, from a learned potential's search, with the other methods as single points on those structures, scaled to their own lattices. They're at 0 K, with one defect in a small periodic cell. Each migration barrier counts from the lowest state in its own cell, so a boundary that binds the mover can have a higher one than the crystal and still carry more. A migration barrier leaves out the cost of forming the defect. Antisites weren't sought beside a guest, while one of the host's own defects stands for any small group that was found with that atom less or more. Too few measurements could be compared to pass or fail our migration barriers in conducting compounds. The mean error of r²SCAN was 1.56 eV for 3 loosely measured activation energies of guests in films of TiN (205% of their size, with all of ours too high). Such measurements disagree widely, and a film may have open gaps between its grains. "], "members": [{"member": "(011) twin boundary", "r²SCAN": -0.58, "PBEsol": -0.66, "RPBE": -0.59}, {"member": "(131) twin boundary", "r²SCAN": -1.4, "PBEsol": -1.13, "RPBE": -1.1}, {"member": "(113) twin boundary", "note": "For Ni in place of Si, with one Si vacancy, at the boundary: in its lowest form the two sides have sheared by 0.4 Å, which one defect couldn't do to a wide boundary, so its energy depends on the cell's coverage.", "r²SCAN": -2.71, "PBEsol": -2.75, "RPBE": -2.46}], "agreement": {"margin": 0.05, "all methods": {"on_each_member's_sign": {"agree": 3, "disagree": 0}, "on_each_pair's_order": {"agree": 3, "disagree": 0}}, "PBEsol against r²SCAN": {"on_each_member's_sign": {"agree": 3, "disagree": 0}, "on_each_pair's_order": {"agree": 3, "disagree": 0}, "mean_difference": 0.05, "mean_absolute_difference_as_percent_of_the_mean_size": 8.3, "mean_absolute_difference_in_changes_between_members_as_percent_of_their_mean_size": 16.4}, "RPBE against r²SCAN": {"on_each_member's_sign": {"agree": 3, "disagree": 0}, "on_each_pair's_order": {"agree": 3, "disagree": 0}, "mean_difference": 0.18, "mean_absolute_difference_as_percent_of_the_mean_size": 11.9, "mean_absolute_difference_in_changes_between_members_as_percent_of_their_mean_size": 14.6}}}]}